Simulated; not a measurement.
{"reaction": "Ru(C2H5)Cp(CO) + B(OH)(OSiH3)2 → RuH(OB(OSiH3)2)(C2H5)Cp(CO)", "site": "B(OH)(OSiH3)2 stands for boron's hydroxyl. The surface is silica.", "fragment": "Ru(C2H5)Cp(CO) is a fragment of the precursor Ru(C2H5)Cp(CO)2, and the cost of making it is left out.", "what": "Oxidative addition. It breaks H–O, and makes Ru–H and Ru–O.", "abbreviations": {"Cp": "cyclopentadienyl, C5H5"}, "about": "In area-selective deposition, unwanted growth often starts at a few sites or flaws of the surface that should stay bare. This is one first reaction at such a site, of a precursor, a fragment of one, an inhibitor, a co-reactant or a by-product. The second reactant is a small molecule that stands for one site of a surface, and its other groups only cap the bonds that would go on into the solid. It's free in the gas, so it lacks the solid's stiffness, crowding and neighbouring sites, and a cap that bends round and binds can set a value or a trend. Each molecule is taken as a monomer, though some dimerise, as many of Al's do. The entropies and rates are those of two free molecules, so they don't give a chance of sticking to a surface. The reaction was listed by rule, so the same pair may react faster in another way, and its molecules may never have been made. A complex may be held by a cap, and needn't be the lowest. Formulas show which atoms were joined at the start, and no multiple bonds.", "method": {"program": "PySCF 2.15.1, in Gaussian basis sets with density fitting. Elements beyond Kr have scalar-relativistic core potentials, and lighter ones no relativity.", "search": "The learned potential OrbMol-v2 searched each molecule's shapes, conformers and spins. It sought the path from random guesses with the bonds half made, and by drawing the free molecules together, and followed each saddle down on both sides. Isomers of one complex are taken to interconvert freely.", "structures": "The lowest few forms of each molecule and the lowest path's saddles were relaxed in ωB97X-D3(BJ), in def2-TZVP with def2-SVP on C and H. So were that path's intermediates, and the reactants' complex and the deepest one where the potential binds them by over 34 kJ/mol, in one whole spin. That functional also gave the harmonic vibrations (by finite differences), the dipoles, the Mayer bond orders and the Hirshfeld charges, whose free atoms are spherical, spin-restricted Hartree–Fock ones.", "energies": "Single points on those structures in def2-TZVPD, with no counterpoise correction. ωB97M-V is the main method, and each molecule has the spin that is lowest in it. Open shells are unrestricted, and so is a singlet saddle, pair's complex or molecule with a partly filled d shell, where ωB97X-D3(BJ) finds that lower. Those states were tested for stability only in that functional, from which the others start. The d⁰ molecules of Cr, Ru and Os were tested too, unless a doubt says otherwise, but are taken as open shells only where all four functionals prefer that by 8 kJ/mol or more, since exact exchange favours it. Other singlet molecules are restricted and untested. r²SCAN has no exact exchange, and usually puts barriers too low. Spin–orbit coupling is left out, but for the levels of free O, OH and halogen atoms, which are from separate first-order PBE0 runs in our DFT code.", "thermal_terms": "Ideal gases at 1 bar, of rigid rotors with unscaled harmonic vibrations, each in one conformer. The entropy of modes under about 100 cm⁻¹ is damped by Grimme's formula. All the methods share these terms.", "rates": "Transition-state theory from the free reactants over each saddle, with Eckart's tunnelling. That is in series with their meeting, as hard spheres 5 Å across, and with the products' parting, by detailed balance with such a meeting (or for a single product, with its falling apart at kT/h). They're forward rates, in the limit of high pressure, with any complex in a steady state. An error of 10 kJ/mol changes one eightfold at 300 °C. The shared entropies' error can be tenfold too, and isn't in the spread."}, "known_errors": ["Against measurements on small molecules, ωB97M-V missed three of our five marks. Its reaction enthalpies are off by 7 kJ/mol on average (8%) in 27 cases with no transition metal, which passed, and by 20 (24%) in 14 with one, which missed. Its 16 rates of abstraction are off threefold on average, which passed. Its 12 other rates are off twentyfold, and their changes between like cases by 106%, which missed. The worst are its only two of transition metals: Ti(NMe2)4 with NH3 is ten million times too slow, for no known reason, and Fe(CO)4 with H2, which changes spin, 20,000 times too fast. Its 20 activation energies are off by 7 kJ/mol (42%), which missed. In that order CCSD(T), which lacks that Ti case, is off by 6%, 16%, elevenfold, eightfold and 21%. Four more cases have no calculated rate. Nearly all the rates are of silanes and germanes, and none is of Mo, W, Ru, Rh or Ir, nor of an exchange between centres, a silylation, an addition to an oxo or a transfer of O.", "In 47 random cases with a rate, most of them small, a separate search from other random starts gave one over ten times higher in 1 (2%), by 300,000 times, and over ten times lower in 2.", "DFT refines only the potential's lowest saddle for a stage, unless that fails. ", "No site's model was checked against a measurement on a surface. So a small difference between two sites may be chance."], "molecules": {"Ru(C2H5)Cp(CO)": {"spin": "singlet", "charges_e": ["Ru +0.29"], "dipole_D": 2.5, "symmetry_number": 1}, "B(OH)(OSiH3)2": {"spin": "singlet", "reacting_bonds": ["H–O 0.96 Å, order 0.91"], "dipole_D": 0.68, "symmetry_number": 1}, "RuH(OB(OSiH3)2)(C2H5)Cp(CO)": {"spin": "singlet", "reacting_bonds": ["Ru–H 1.56 Å, order 0.75", "Ru–O 2.05 Å, order 0.50"], "charges_e": ["Ru +0.45"], "dipole_D": 5.26, "symmetry_number": 1}}, "the_parted_bond_in_the_product": "H–O 3.27 Å, order 0.00", "reaction_enthalpy_at_298_K_kJ_mol": {"ωB97M-V": 30.7, "PW6B95-D3(BJ)": 38.5, "PBE0-D3(BJ)": 36.5, "r²SCAN-D4": 11.5, "range": "27.0 kJ/mol, 92% of their mean size", "signs": "agree"}, "of_which_zero_point_kJ_mol": 0.7, "reaction_entropy_at_298_K_J_mol_K": -185.0, "ωB97M-V_reaction_free_energy_at_1_bar_kJ_mol": {"100 °C": 100.8, "200 °C": 120.7, "300 °C": 140.6, "400 °C": 160.4}, "paths": [{"whole_spin": "singlet", "tries": 300, "path": "The lowest found. A lower one may exist.", "stages": [{"saddle_between": "the reactants' complex and the product, by descents on the potential, whose saddle is like this one", "imaginary_mode_cm-1": "1109i", "enthalpy_over_the_free_reactants_at_298_K_kJ_mol": {"ωB97M-V": 82.3, "PW6B95-D3(BJ)": 85.3, "PBE0-D3(BJ)": 81.0, "r²SCAN-D4": 58.1, "range": "27.2 kJ/mol, 35% of their mean size", "signs": "agree"}, "of_which_zero_point_kJ_mol": -4.8, "entropy_at_298_K_J_mol_K": -191.4, "parting": ["H–O 1.40 Å, order 0.25"], "forming": ["Ru–H 1.61 Å, order 0.61", "Ru–O 2.15 Å, order 0.33"], "charge_on_the_first_reactants_atoms_e": 0.26, "structure_Å": "Ru 0.00 0.00 0.00; C 0.37 -0.06 -2.09; H 0.95 0.83 -2.35; H -0.59 -0.01 -2.63; C 1.16 -1.30 -2.49; H 1.47 -1.25 -3.55; H 2.08 -1.41 -1.90; H 0.58 -2.24 -2.37; C -1.53 -0.43 1.51; H -1.93 0.34 2.17; C -2.04 -0.75 0.20; H -2.90 -0.30 -0.29; C -1.27 -1.85 -0.30; H -1.40 -2.33 -1.27; C -0.27 -2.17 0.65; H 0.50 -2.93 0.55; C -0.43 -1.29 1.78; H 0.18 -1.30 2.68; C -0.33 1.80 -0.30; O -0.58 2.90 -0.48; O 2.13 0.32 0.02; H 1.13 0.60 0.97; B 3.03 -0.58 0.47; O 2.74 -1.56 1.40; Si 3.81 -2.68 1.97; H 3.05 -3.53 2.92; H 4.34 -3.53 0.87; H 4.94 -2.03 2.69; O 4.33 -0.52 -0.01; Si 4.84 0.58 -1.14; H 4.70 1.97 -0.63; H 6.27 0.28 -1.40; H 4.07 0.43 -2.41"}], "lowest_complexes_found": [{"what": "the reactants' complex", "enthalpy_over_the_free_reactants_at_298_K_kJ_mol": {"ωB97M-V": -32.6, "PW6B95-D3(BJ)": -29.7, "PBE0-D3(BJ)": -32.4, "r²SCAN-D4": -32.4, "range": "2.9 kJ/mol, 9% of their mean size", "signs": "agree"}, "entropy_at_298_K_J_mol_K": -173.5, "parting": ["H–O 0.98 Å, order 0.86"], "forming": ["Ru–H 2.56 Å, order 0.03", "Ru–O 3.53 Å, order 0.00"], "charge_on_the_first_reactants_atoms_e": 0.1}]}], "rates": {"°C": [100, 200, 300, 400], "log10_rate_constant_cm3_per_molecule_and_s": {"ωB97M-V": [-27.7, -25.3, -23.7, -22.6], "PW6B95-D3(BJ)": [-28.1, -25.6, -24.0, -22.8], "PBE0-D3(BJ)": [-27.5, -25.2, -23.6, -22.5], "r²SCAN-D4": [-24.3, -22.6, -21.5, -20.7], "range": [3.8, 3.0, 2.5, 2.1]}, "ωB97M-V_log10_chance_per_collision": [-18.1, -15.7, -14.2, -13.1], "ωB97M-V_limited_at_300_°C_by": "a saddle", "ωB97M-V_tunnelling_factor_at_the_highest_saddle": [2.4, 1.7, 1.4, 1.3]}, "doubts": ["Some of these results are doubtful; see the notes after them."], "notes_on_the_results": {"doubts": ["In ωB97X-D3(BJ) RuH(OB(OSiH3)2)(C2H5)Cp(CO) has a singlet form at least 74 kJ/mol lower, in which a new C–H bond has formed, so it may not last.", "The product's values are for its lowest isomer, whose new ligands are 129° apart. The path may end in a higher isomer that has them side by side, and no way between the two was sought."]}, "run_times": ["search over shapes, conformers and spins, with the learned potential OrbMol-v2, 2 runs (13 to 20 atoms): 47 to 138 s each on 4 vCPUs (AMD EPYC).", "ωB97X-D3(BJ) relaxations and vibrations, and single points in four functionals, in PySCF, 2 runs (13 to 20 atoms): 347 to 1,433 s each on 8 vCPUs (AMD EPYC).", "search over shapes, conformers and spins, with the learned potential OrbMol-v2 (33 atoms): 317 s on 16 vCPUs (AMD EPYC).", "ωB97X-D3(BJ) relaxations and vibrations, and single points in four functionals, in PySCF (33 atoms): 8,668 s on 32 vCPUs (AMD EPYC).", "search for a reaction's path, with the learned potential OrbMol-v2, 3 runs (33 atoms): 1,620 to 1,886 s each on 16 vCPUs (AMD EPYC).", "ωB97X-D3(BJ) saddle search and vibrations, and single points in four functionals, in PySCF (33 atoms): 5,355 s on 32 vCPUs (AMD EPYC).", "ωB97X-D3(BJ) relaxation of a complex, its vibrations, and single points in four functionals, in PySCF (33 atoms): 5,735 s on 32 vCPUs (Intel Xeon)."]}